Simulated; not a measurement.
{"material": "P-3m1 CaMg₂N₂(10-11) on I-42d ZnCN₂(110)", "family": "junctions of semiconductors and insulators", "design": {"substrate": "ZnCN2", "film": "CaMg2N2", "fit": 1}, "method": "One abrupt interface between two stoichiometric slabs in vacuum, at 0 K, with the film strained to the substrate. Indices are on the axes of each space group's standard setting. Each crystal was relaxed beforehand in r²SCAN+rVV10 in VASP. The learned potential PET-MAD ranked its faces and endings, and with D3 chose the arrangement, and but for magnetic metals and some other magnets set the film's thinning and inner displacements and each slab's far face, which DFT holds as they are. r²SCAN+rVV10 in our DFT code (PAW, 480 eV, dipole correction) relaxed up to 6 Å on each side of the interface, and the same atoms of each slab alone, for up to three pairs of endings. The values are those of the pair with the highest work of separation less the cost of its two cuts, which is the potential's less what the bare slabs gain in DFT. Band edges are those of the unstrained bulk crystals in HSE06, plus any spin–orbit shift from r²SCAN in VASP, lined up by the atoms' potentials in each slab's middle, and followed to the interface along any field there.", "check_against_measurements": {"summary": "The valence offsets were compared with published measurements on 103 pairs, whatever face was measured, and the conduction offsets on 40, many of them derived from measured gaps. They were 0.91 and 0.93 eV off (root mean square). Half of the valence offsets were within 0.38 eV, but 19 missed by over 1 eV, and the worst by 3.9 eV. Sorted afterwards, those with a face that is said to be made neutral by a partly filled plane, or with a warning of a field, did no better than predicting no change, and those with a gap of over 6 eV were about 1.2 eV off. The work and the dipole are unchecked. About a fifth of the library was added after this comparison: most of its magnets, ordered alloys and semimetals, every crystal of over 24 atoms, and those with Pr, Nd or a noble gas.", "properties": {"valence offset": {"bar": "missed, with a mean error in a change of 0.92 eV, against a bar of 0.35 and 1.76 for predicting no change", "least_change_taken_as_resolved": "0.95 eV"}, "conduction offset": {"bar": "missed, with a mean error in a change of 0.70 eV, against a bar of 0.35 and 1.42 for predicting no change", "least_change_taken_as_resolved": "0.95 eV"}}}, "known_limit": "Our DFT code often warns that a k-mesh, which is shifted off Γ, lacks the crystal's symmetry. For 107 bulk crystals with that warning, the HSE06 gaps were within 0.1 eV of VASP's. Its effect on the slabs is untested.", "warnings": ["Nothing tests how far the two crystals would react in time, or whether this interface could be grown. Other faces, endings or oxygen contents can give very different values."], "caution": "Some of these results are doubtful; see the notes after them.", "substrate": {"formula": "ZnCN2", "space_group": "I-42d", "lattice_lengths_A": [8.693, 8.693, 5.449], "face": "(110)", "cells_in_the_ending": 1, "outer_planes_before_relaxing": "N, ZnC at 0.5 Å, N₂ at 0.8 Å, ZnC at 1.1 Å", "on_the_relaxed_bare_face": "each element's outermost atom lies at a depth of 0.0 Å for N, 0.3 Å for C and 0.9 Å for Zn", "hse06_gap_eV": 4.92, "r2scan_rvv10_gap_without_spin_orbit_coupling_eV": 3.79, "spin_orbit_coupling_included": true, "bare_ionisation_energy_eV": 7.4, "bare_electron_affinity_eV": 2.48}, "film": {"formula": "CaMg2N2", "space_group": "P-3m1", "lattice_lengths_A": [3.523, 3.523, 6.041], "face": "(10-11)", "cells_in_the_ending": 1, "outer_planes_before_relaxing": "Mg, CaN at 0.7 Å, N at 1.0 Å, Mg at 1.7 Å", "on_the_relaxed_bare_face": "each element's outermost atom lies at a depth of 0.0 Å for Mg, 0.6 Å for N and 0.6 Å for Ca", "note": "The lattice lengths are the unstrained crystal's, and the bare levels the strained film's.", "hse06_gap_eV": 3.31, "r2scan_rvv10_gap_without_spin_orbit_coupling_eV": 2.78, "spin_orbit_coupling_included": false, "bare_ionisation_energy_eV": 3.34, "bare_electron_affinity_eV": 0.03}, "fit": "3 cells of CaMg₂N₂(10-11) on 2 of ZnCN₂(110), with [11-2-3] along [1-1-1], in 67.0 Å² and 201 atoms; the film is strained by −1.8% and −4.6% in the plane and +2.8% along its normal", "values": {"valence_offset_eV": 1.67, "conduction_offset_eV": 0.06, "work_of_separation_J_per_m2": 1.07, "shortest_distance_across_A": 2.01, "interface_dipole_eV": -2.39, "alignment": "between types I and II, as the two conduction edges are nearly level"}, "standard_errors": {}, "definitions": {"valence_offset_eV": "The film's valence edge less the substrate's.", "conduction_offset_eV": "The film's conduction edge less the substrate's.", "work_of_separation_J_per_m2": "The energy to part the interface into two relaxed slabs, with the film still strained.", "shortest_distance_across_A": "The shortest distance between an atom of the substrate and one of the film.", "interface_dipole_eV": "How far joining raises the film's levels against the substrate's, from where a common vacuum level puts them."}, "search": ["the learned potential PET-MAD, with D3's dispersion, relaxed 32 placings, and has a work of separation of 1.14 J/m² for this one", "ZnCN₂ ends, before relaxing and in one cell of its face, in N, ZnC at 0.5 Å, N₂ at 0.8 Å, ZnC at 1.1 Å", "CaMg₂N₂ ends, before relaxing and in one cell of its face, in Mg, CaN at 0.7 Å, N at 1.0 Å, Mg at 1.7 Å"], "other_endings": [], "bonding": "shortest distance across 2.01 Å (N–Zn, the film's atom first); contacts within 1.17 times their covalent radii and 0.7 Å of both atoms' shortest: N–Zn 3.0 per nm² at 2.01–2.03 Å, Mg–N 4.5 per nm² at 2.12–2.28 Å, Mg–C 1.5 per nm² at 2.49 Å, Ca–N 4.5 per nm² at 2.59–2.80 Å, Mg–Zn 1.5 per nm² at 2.70 Å", "structure": {"cell_A": [[-2.725, 6.147, 0.0], [-8.174, -6.147, 0.0], [0.0, 0.0, 50.4]], "symbols": "N C Zn N N Zn C N N C Zn N N Zn C N N C Zn N N Zn C N N C Zn N N Zn C N N C Zn N N Zn C N N C Zn N N Zn C N N C Zn N N Zn C N N C Zn N N Zn C N N C Zn N N Zn C N N C Zn N N Zn C N N C Zn N N Zn C N N C Zn N N Zn C N Mg N Ca N Mg Mg N Ca N Mg Mg N Ca N Mg Mg N Ca N Mg Mg N Ca N Mg Mg N Ca N Mg Mg N Ca N Mg Mg N Ca N Mg Mg N Ca N Mg Mg N Ca N Mg Mg N Ca N Mg Mg N Ca N Mg Mg N Ca N Mg Mg N Ca N Mg Mg N Ca N Mg Mg N Ca N Mg Mg N Ca N Mg Mg N Ca N Mg Mg N Ca N Mg Mg N Ca N Mg Mg N Ca N Mg", "substrate_atoms": 96, "positions_from_the_learned_potential_A": [[-1.75, 1.43, 6.84], [-8.83, -4.32, 7.07], [-7.57, -2.03, 7.66], [-7.67, -3.89, 7.28], [-9.11, -0.87, 7.59], [-3.41, 1.15, 7.72], [-10.23, -1.21, 7.95], [-3.16, 4.68, 8.38], [-3.21, 1.42, 9.77], [-2.09, 1.14, 10.17], [-6.13, -1.18, 10.37], [-0.97, 0.79, 10.52], [-7.75, -2.3, 10.62], [-7.51, -4.31, 10.86], [-8.85, -1.92, 10.98], [-9.96, -1.6, 11.38], [-4.52, 1.61, 12.85], [-3.41, 1.95, 13.23], [-2.04, 4.33, 13.36], [-2.29, 2.33, 13.57], [-6.38, -0.74, 13.72], [-0.68, 1.26, 13.92], [-7.49, -1.13, 14.06], [-8.61, -1.46, 14.44], [-8.61, -4.69, 15.92], [-4.77, 1.13, 16.31], [-8.85, -1.26, 16.44], [-3.65, 0.74, 16.64], [-2.29, 3.81, 16.8], [-2.04, 1.82, 17.0], [-3.41, 4.2, 17.13], [-7.24, -1.61, 17.51], [-1.77, 1.62, 18.97], [-8.85, -4.18, 19.38], [-7.54, -1.8, 19.47], [-7.75, -3.78, 19.73], [-9.15, -0.72, 19.85], [-3.3, 1.13, 20.01], [-10.28, -1.06, 20.16], [-3.23, 4.8, 20.53], [-2.98, 1.51, 21.99], [-1.94, 1.22, 22.56], [-6.12, -1.16, 22.56], [-0.9, 0.84, 23.08], [-7.47, -2.38, 23.35], [-7.24, -4.48, 23.65], [-8.64, -1.98, 23.28], [-9.78, -1.58, 23.28], [-7.2, 1.43, 6.84], [-6.1, 1.83, 7.07], [-4.85, 4.11, 7.66], [-4.94, 2.26, 7.28], [-3.66, -0.87, 7.59], [-8.86, 1.15, 7.72], [-4.78, -1.21, 7.95], [-5.88, -1.47, 8.38], [-8.66, 1.42, 9.77], [-7.54, 1.14, 10.17], [-3.4, 4.97, 10.37], [-6.42, 0.79, 10.52], [-5.02, 3.85, 10.62], [-4.78, 1.84, 10.86], [-3.4, -1.92, 10.98], [-4.51, -1.6, 11.38], [-7.24, -4.53, 12.85], [-6.13, -4.2, 13.23], [-4.77, -1.82, 13.36], [-7.74, 2.33, 13.57], [-3.65, 5.41, 13.72], [-6.13, 1.26, 13.92], [-2.04, -1.13, 14.06], [-3.16, -1.46, 14.44], [-5.88, 1.46, 15.92], [-7.49, -5.02, 16.31], [-3.41, -1.26, 16.44], [-9.1, 0.74, 16.64], [-5.02, -2.33, 16.8], [-7.49, 1.82, 17.0], [-6.13, -1.95, 17.13], [-4.52, 4.53, 17.51], [-7.2, 1.65, 19.06], [-6.14, 1.93, 19.57], [-4.79, 4.27, 19.46], [-5.06, 2.26, 20.09], [-3.7, -0.82, 19.86], [-8.9, 1.26, 20.06], [-4.84, -1.11, 20.19], [-5.97, -1.34, 20.58], [-8.65, 1.46, 22.08], [-7.53, 1.2, 22.47], [-3.35, 5.0, 22.51], [-6.41, 0.9, 22.92], [-4.88, 3.81, 23.06], [-4.87, 2.0, 22.24], [-3.28, -1.77, 23.12], [-4.31, -1.2, 23.29], [-10.7, -0.22, 43.56], [-8.74, 0.02, 42.97], [-8.85, -2.5, 42.94], [-0.96, 1.28, 42.56], [-7.2, -4.59, 41.86], [-8.41, -0.31, 40.9], [-9.2, -2.07, 40.16], [-6.7, -2.46, 40.0], [-6.9, -4.91, 39.82], [-10.4, -0.55, 39.15], [-8.92, -2.38, 38.08], [-6.97, -2.1, 37.36], [-7.19, -4.54, 37.22], [-10.13, -0.84, 37.07], [-8.19, -0.56, 36.36], [-6.72, -2.4, 35.28], [-7.51, -4.17, 34.56], [-10.45, -0.46, 34.42], [-7.94, -0.86, 34.27], [-8.72, -2.63, 33.56], [-7.26, -4.46, 32.48], [-10.76, -0.09, 31.77], [-8.25, -0.48, 31.62], [-8.47, -2.92, 31.47], [-1.08, 1.45, 30.76], [-10.5, -0.37, 29.66], [-8.57, -0.08, 28.94], [-8.75, -2.57, 28.8], [-0.78, 1.13, 28.69], [-7.07, -4.69, 27.88], [-8.2, -0.45, 26.94], [-9.01, -2.24, 26.39], [-1.27, 1.53, 25.79], [-9.41, 1.12, 25.51], [-10.17, -0.84, 25.23], [-7.98, 1.83, 43.56], [-6.01, 2.07, 42.97], [-6.12, -0.45, 42.94], [-6.41, -2.82, 42.56], [-4.47, -2.54, 41.86], [-5.68, 1.73, 40.9], [-6.48, -0.02, 40.16], [-3.97, -0.41, 40.0], [-4.18, -2.86, 39.82], [-7.67, 1.5, 39.15], [-6.19, -0.33, 38.08], [-4.25, -0.05, 37.36], [-4.47, -2.5, 37.22], [-7.41, 1.21, 37.07], [-5.47, 1.49, 36.36], [-4.0, -0.35, 35.28], [-4.78, -2.12, 34.56], [-7.72, 1.59, 34.42], [-5.21, 1.19, 34.27], [-6.0, -0.58, 33.56], [-4.53, -2.41, 32.48], [-8.04, 1.96, 31.77], [-5.53, 1.57, 31.62], [-5.75, -0.87, 31.47], [-6.53, -2.64, 30.76], [-7.78, 1.67, 29.66], [-5.81, 1.92, 29.05], [-6.01, -0.52, 28.81], [-6.24, -2.96, 28.68], [-4.31, -2.64, 27.93], [-5.51, 1.64, 27.0], [-6.28, -0.16, 26.31], [-6.56, -2.48, 25.81], [-6.67, 3.1, 25.94], [-7.27, 1.3, 25.14], [-5.25, 3.88, 43.56], [-3.29, 4.12, 42.97], [-3.4, 1.6, 42.94], [-3.68, -0.77, 42.56], [-1.75, -0.49, 41.86], [-2.96, 3.78, 40.9], [-3.75, 2.03, 40.16], [-1.25, 1.64, 40.0], [-1.45, -0.81, 39.82], [-4.95, 3.55, 39.15], [-3.47, 1.72, 38.08], [-1.53, 1.99, 37.36], [-1.74, -0.45, 37.22], [-4.68, 3.26, 37.07], [-2.74, 3.53, 36.36], [-1.27, 1.7, 35.28], [-2.06, -0.07, 34.56], [-5.0, 3.63, 34.42], [-2.49, 3.24, 34.27], [-3.27, 1.47, 33.56], [-1.81, -0.36, 32.48], [-5.31, 4.01, 31.77], [-2.8, 3.62, 31.62], [-3.02, 1.18, 31.47], [-3.8, -0.6, 30.76], [-5.05, 3.71, 29.69], [-3.09, 3.96, 29.07], [-3.3, 1.52, 28.83], [-3.52, -0.91, 28.73], [-1.61, -0.6, 27.94], [-2.8, 3.66, 27.02], [-3.58, 1.87, 26.28], [-3.92, -0.48, 25.78], [-3.93, 5.18, 25.96], [-4.7, 3.4, 25.26]], "relaxed_positions_A": [[-1.75, 1.43, 6.84], [-8.83, -4.32, 7.07], [-7.57, -2.03, 7.66], [-7.67, -3.89, 7.28], [-9.11, -0.87, 7.59], [-3.41, 1.15, 7.72], [-10.23, -1.21, 7.95], [-3.16, 4.68, 8.38], [-3.21, 1.42, 9.77], [-2.09, 1.14, 10.17], [-6.13, -1.18, 10.37], [-0.97, 0.79, 10.52], [-7.75, -2.3, 10.62], [-7.51, -4.31, 10.86], [-8.85, -1.92, 10.98], [-9.96, -1.6, 11.38], [-4.52, 1.61, 12.85], [-3.41, 1.95, 13.23], [-2.04, 4.33, 13.36], [-2.29, 2.33, 13.57], [-6.38, -0.74, 13.72], [-0.68, 1.26, 13.92], [-7.49, -1.13, 14.06], [-8.61, -1.46, 14.44], [-8.61, -4.69, 15.92], [-4.77, 1.13, 16.31], [-8.85, -1.26, 16.44], [-3.65, 0.74, 16.64], [-2.29, 3.81, 16.8], [-2.04, 1.82, 17.0], [-3.41, 4.2, 17.13], [-7.24, -1.61, 17.51], [-1.76, 1.68, 19.01], [-8.83, -4.12, 19.4], [-7.48, -1.73, 19.52], [-7.72, -3.73, 19.76], [-9.07, -0.62, 19.83], [-3.34, 1.36, 20.19], [-10.21, -0.99, 20.08], [-3.17, 4.84, 20.42], [-2.88, 1.55, 22.14], [-1.76, 1.2, 22.5], [-6.02, -1.17, 22.65], [-0.69, 0.77, 22.92], [-7.39, -2.43, 23.31], [-7.1, -4.54, 23.54], [-8.56, -2.03, 23.2], [-9.7, -1.64, 23.16], [-7.2, 1.43, 6.84], [-6.1, 1.83, 7.07], [-4.85, 4.11, 7.66], [-4.94, 2.26, 7.28], [-3.66, -0.87, 7.59], [-8.86, 1.15, 7.72], [-4.78, -1.21, 7.95], [-5.88, -1.47, 8.38], [-8.66, 1.42, 9.77], [-7.54, 1.14, 10.17], [-3.4, 4.97, 10.37], [-6.42, 0.79, 10.52], [-5.02, 3.85, 10.62], [-4.78, 1.84, 10.86], [-3.4, -1.92, 10.98], [-4.51, -1.6, 11.38], [-7.24, -4.53, 12.85], [-6.13, -4.2, 13.23], [-4.77, -1.82, 13.36], [-7.74, 2.33, 13.57], [-3.65, 5.41, 13.72], [-6.13, 1.26, 13.92], [-2.04, -1.13, 14.06], [-3.16, -1.46, 14.44], [-5.88, 1.46, 15.92], [-7.49, -5.02, 16.31], [-3.41, -1.26, 16.44], [-9.1, 0.74, 16.64], [-5.02, -2.33, 16.8], [-7.49, 1.82, 17.0], [-6.13, -1.95, 17.13], [-4.52, 4.53, 17.51], [-7.2, 1.68, 18.99], [-6.09, 2.0, 19.4], [-4.82, 4.38, 19.49], [-4.98, 2.38, 19.77], [-3.66, -0.65, 19.92], [-8.8, 1.37, 20.12], [-4.79, -0.99, 20.24], [-5.92, -1.28, 20.63], [-8.39, 1.6, 22.06], [-7.3, 1.26, 22.52], [-3.28, 4.86, 22.4], [-6.29, 0.86, 23.1], [-4.92, 3.92, 22.93], [-4.18, 1.21, 23.74], [-3.21, -1.56, 23.09], [-4.21, -0.91, 23.39], [-10.75, -0.37, 43.49], [-8.79, -0.13, 42.91], [-8.9, -2.65, 42.88], [-1.01, 1.13, 42.49], [-7.25, -4.74, 41.79], [-8.46, -0.46, 40.83], [-9.25, -2.22, 40.09], [-6.75, -2.61, 39.94], [-6.95, -5.06, 39.75], [-10.45, -0.7, 39.08], [-8.97, -2.53, 38.01], [-7.03, -2.25, 37.3], [-7.24, -4.69, 37.15], [-10.18, -0.99, 37.0], [-8.24, -0.71, 36.29], [-6.78, -2.55, 35.21], [-7.56, -4.32, 34.5], [-10.5, -0.61, 34.35], [-7.99, -1.01, 34.2], [-8.77, -2.78, 33.49], [-7.31, -4.61, 32.41], [-10.82, -0.24, 31.7], [-8.31, -0.63, 31.55], [-8.52, -3.07, 31.41], [-1.13, 1.3, 30.69], [-10.55, -0.53, 29.59], [-8.64, -0.22, 28.87], [-8.83, -2.71, 28.7], [-0.87, 1.01, 28.62], [-7.14, -4.82, 27.84], [-8.28, -0.58, 26.86], [-9.08, -2.39, 26.27], [-1.22, 1.39, 25.59], [-9.45, 0.99, 25.43], [-10.2, -0.96, 25.11], [-8.03, 1.68, 43.49], [-6.06, 1.92, 42.91], [-6.18, -0.6, 42.88], [-6.46, -2.97, 42.49], [-4.53, -2.69, 41.79], [-5.73, 1.58, 40.83], [-6.53, -0.17, 40.09], [-4.02, -0.56, 39.94], [-4.23, -3.01, 39.75], [-7.73, 1.35, 39.08], [-6.24, -0.48, 38.01], [-4.3, -0.2, 37.3], [-4.52, -2.65, 37.15], [-7.46, 1.06, 37.0], [-5.52, 1.34, 36.29], [-4.05, -0.5, 35.21], [-4.83, -2.27, 34.5], [-7.78, 1.44, 34.35], [-5.27, 1.04, 34.2], [-6.05, -0.73, 33.49], [-4.58, -2.56, 32.41], [-8.09, 1.81, 31.7], [-5.58, 1.42, 31.55], [-5.8, -1.02, 31.41], [-6.58, -2.8, 30.69], [-7.84, 1.52, 29.6], [-5.84, 1.8, 28.93], [-6.09, -0.64, 28.74], [-6.31, -3.1, 28.61], [-4.39, -2.81, 27.9], [-5.55, 1.55, 26.85], [-6.34, -0.28, 26.29], [-6.62, -2.61, 25.79], [-6.76, 3.02, 25.88], [-7.33, 1.19, 25.1], [-5.3, 3.73, 43.49], [-3.34, 3.97, 42.91], [-3.45, 1.45, 42.88], [-3.74, -0.92, 42.49], [-1.8, -0.64, 41.79], [-3.01, 3.63, 40.83], [-3.8, 1.88, 40.09], [-1.3, 1.49, 39.94], [-1.51, -0.96, 39.75], [-5.0, 3.4, 39.08], [-3.52, 1.57, 38.01], [-1.58, 1.84, 37.3], [-1.79, -0.6, 37.15], [-4.74, 3.11, 37.0], [-2.79, 3.38, 36.29], [-1.33, 1.55, 35.21], [-2.11, -0.22, 34.5], [-5.05, 3.48, 34.35], [-2.54, 3.09, 34.2], [-3.32, 1.32, 33.49], [-1.86, -0.51, 32.41], [-5.37, 3.86, 31.7], [-2.86, 3.47, 31.55], [-3.07, 1.03, 31.41], [-3.86, -0.75, 30.69], [-5.1, 3.59, 29.6], [-3.16, 3.8, 28.89], [-3.34, 1.38, 28.91], [-3.58, -1.01, 28.59], [-1.62, -0.74, 27.85], [-2.89, 3.49, 26.81], [-3.74, 1.77, 25.62], [-4.0, -0.71, 25.96], [-3.98, 5.09, 25.86], [-4.89, 3.46, 25.06]], "largest_force_eV_per_A": 0.05}, "notes_on_the_results": {"warnings": ["In the slab of CaMg₂N₂, the elements' potentials have shifted from the bulk's by amounts that differ by 0.26 eV, and their mean places its edges.", "Alone, the slab of CaMg₂N₂ has states deep in its gap, as a face that isn't fully reconstructed does. Its bare levels, the dipole and the work may therefore be far from a real surface's, and so may the line-up where the crystals hardly bond."]}, "run_times": ["structure search with the learned potential PET-MAD and D3 (201 atoms): 455 s on 16 vCPUs (Intel Xeon).", "r²SCAN+rVV10 potentials and edges of a bulk crystal in our DFT code, 2 runs (5 to 16 atoms): 5 to 10 s each on 16 vCPUs (AMD EPYC).", "HSE06 band edges of a bulk crystal in our DFT code, 2 runs (5 to 16 atoms): 5 to 15 s each on 16 vCPUs (AMD EPYC).", "r²SCAN+rVV10 relaxation of a slab in our DFT code, 3 runs (96 to 201 atoms): 71 to 1,567 s each on 16 vCPUs (AMD EPYC, Intel Xeon).", "r²SCAN+rVV10 single point of a slab in our DFT code, 3 runs (96 to 201 atoms): 54 to 153 s each on 16 vCPUs (AMD EPYC, Intel Xeon)."]}